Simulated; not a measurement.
{"material": "P-3m1 CaCd₂As₂(10-11) on R-3m KDyS₂(10-14)", "family": "junctions of semiconductors and insulators", "design": {"substrate": "KDyS2", "film": "CaCd2As2", "fit": 1}, "method": "One abrupt interface between two stoichiometric slabs in vacuum, at 0 K, with the film strained to the substrate. Indices are on the axes of each space group's standard setting. Each crystal was relaxed beforehand in r²SCAN+rVV10 in VASP. The learned potential PET-MAD ranked its faces and endings, and with D3 chose the arrangement, and but for magnetic metals and some other magnets set the film's thinning and inner displacements and each slab's far face, which DFT holds as they are. r²SCAN+rVV10 in our DFT code (PAW, 480 eV, dipole correction) relaxed up to 6 Å on each side of the interface, and the same atoms of each slab alone, for up to three pairs of endings. The values are those of the pair with the highest work of separation less the cost of its two cuts, which is the potential's less what the bare slabs gain in DFT. Band edges are those of the unstrained bulk crystals in HSE06, plus any spin–orbit shift from r²SCAN in VASP, lined up by the atoms' potentials in each slab's middle, and followed to the interface along any field there.", "check_against_measurements": {"summary": "The valence offsets were compared with published measurements on 103 pairs, whatever face was measured, and the conduction offsets on 40, many of them derived from measured gaps. They were 0.91 and 0.93 eV off (root mean square). Half of the valence offsets were within 0.38 eV, but 19 missed by over 1 eV, and the worst by 3.9 eV. Sorted afterwards, those with a face that is said to be made neutral by a partly filled plane, or with a warning of a field, did no better than predicting no change, and those with a gap of over 6 eV were about 1.2 eV off. The work and the dipole are unchecked. About a fifth of the library was added after this comparison: most of its magnets, ordered alloys and semimetals, every crystal of over 24 atoms, and those with Pr, Nd or a noble gas.", "properties": {"valence offset": {"bar": "missed, with a mean error in a change of 0.92 eV, against a bar of 0.35 and 1.76 for predicting no change", "least_change_taken_as_resolved": "0.95 eV"}, "conduction offset": {"bar": "missed, with a mean error in a change of 0.70 eV, against a bar of 0.35 and 1.42 for predicting no change", "least_change_taken_as_resolved": "0.95 eV"}}}, "known_limit": "Where our DFT code holds a lanthanide's 4f shell in the core, it uses pslibrary's PAW files with an added f projector. That projector was set by agreement with VASP, so a repeat in VASP isn't wholly independent.", "warnings": ["The 4f electrons of Dy are held in the core, as for a trivalent atom, by pslibrary's PAW files with an added f projector that was set by agreement with VASP.", "Nothing tests how far the two crystals would react in time, or whether this interface could be grown. Other faces, endings or oxygen contents can give very different values."], "substrate": {"formula": "KDyS2", "space_group": "R-3m", "lattice_lengths_A": [4.018, 4.018, 21.822], "face": "(10-14)", "cells_in_the_ending": 1, "outer_planes_before_relaxing": "KDyS, S at 0.4 Å, KDyS at 3.1 Å", "on_the_relaxed_bare_face": "each element's outermost atom lies at a depth of 0.0 Å for K, 0.0 Å for S and 0.4 Å for Dy", "hse06_gap_eV": 3.16, "r2scan_rvv10_gap_without_spin_orbit_coupling_eV": 2.63, "spin_orbit_coupling_included": true, "bare_ionisation_energy_eV": 5.37, "bare_electron_affinity_eV": 2.21}, "film": {"formula": "CaCd2As2", "space_group": "P-3m1", "lattice_lengths_A": [4.398, 4.398, 7.155], "face": "(10-11)", "cells_in_the_ending": 1, "outer_planes_before_relaxing": "Cd, As at 0.7 Å, Ca at 1.0 Å, As at 1.3 Å", "on_the_relaxed_bare_face": "each element's outermost atom lies at a depth of 0.0 Å for Cd, 0.2 Å for As and 0.7 Å for Ca", "note": "The lattice lengths are the unstrained crystal's, and the bare levels the strained film's.", "hse06_gap_eV": 0.91, "r2scan_rvv10_gap_without_spin_orbit_coupling_eV": 0.77, "spin_orbit_coupling_included": true, "bare_ionisation_energy_eV": 4.06, "bare_electron_affinity_eV": 3.16}, "fit": "4 cells of CaCd₂As₂(10-11) on 4 of KDyS₂(10-14), with [1-210] along [20-2-1], in 138.7 Å² and 252 atoms; the film is strained by −0.9% and −1.9% in the plane and +1.1% along its normal", "values": {"valence_offset_eV": 1.94, "conduction_offset_eV": -0.31, "work_of_separation_J_per_m2": 0.71, "shortest_distance_across_A": 2.59, "interface_dipole_eV": 0.63, "alignment": "straddling (type I), with the lower conduction edge in CaCd₂As₂ and the higher valence edge in CaCd₂As₂"}, "standard_errors": {}, "definitions": {"valence_offset_eV": "The film's valence edge less the substrate's.", "conduction_offset_eV": "The film's conduction edge less the substrate's.", "work_of_separation_J_per_m2": "The energy to part the interface into two relaxed slabs, with the film still strained.", "shortest_distance_across_A": "The shortest distance between an atom of the substrate and one of the film.", "interface_dipole_eV": "How far joining raises the film's levels against the substrate's, from where a common vacuum level puts them."}, "search": ["the learned potential PET-MAD, with D3's dispersion, relaxed 32 placings, and has a work of separation of 0.77 J/m² for this one", "KDyS₂ ends, before relaxing and in one cell of its face, in KDyS, S at 0.4 Å, KDyS at 3.1 Å", "CaCd₂As₂ ends, before relaxing and in one cell of its face, in Cd, As at 0.7 Å, Ca at 1.0 Å, As at 1.3 Å", "the potential has no spin, and was given Y in place of Dy"], "other_endings": [], "bonding": "shortest distance across 2.59 Å (Cd–S, the film's atom first); contacts within 1.17 times their covalent radii and 0.7 Å of both atoms' shortest: Cd–S 2.9 per nm² at 2.59–2.81 Å, Ca–S 2.2 per nm² at 2.86–3.15 Å, As–Dy 2.9 per nm² at 3.02–3.28 Å, As–K 2.9 per nm² at 3.16–3.49 Å, Cd–K 1.4 per nm² at 3.44–3.50 Å, Ca–K 0.7 per nm² at 4.01 Å", "structure": {"cell_A": [[0.0, 8.628, 0.0], [-16.074, 0.0, 0.0], [0.0, 0.0, 56.0]], "symbols": "S K Dy S S K Dy S S K Dy S S K Dy S S K Dy S S K Dy S S K Dy S S K Dy S S K Dy S S K Dy S S K Dy S S K Dy S S K Dy S S K Dy S S K Dy S S K Dy S S K Dy S S K Dy S S K Dy S S K Dy S S K Dy S S K Dy S S K Dy S S K Dy S S K Dy S S K Dy S S K Dy S S K Dy S Cd As Ca As Cd Cd As Ca As Cd Cd As Ca As Cd Cd As Ca As Cd Cd As Ca As Cd Cd As Ca As Cd Cd As Ca As Cd Cd As Ca As Cd Cd As Ca As Cd Cd As Ca As Cd Cd As Ca As Cd Cd As Ca As Cd Cd As Ca As Cd Cd As Ca As Cd Cd As Ca As Cd Cd As Ca As Cd Cd As Ca As Cd Cd As Ca As Cd Cd As Ca As Cd Cd As Ca As Cd Cd As Ca As Cd Cd As Ca As Cd Cd As Ca As Cd Cd As Ca As Cd Cd As Ca As Cd Cd As Ca As Cd Cd As Ca As Cd Cd As Ca As Cd", "substrate_atoms": 112, "positions_from_the_learned_potential_A": [[-10.04, 8.45, 7.03], [-12.05, 5.97, 7.04], [-12.06, 1.56, 7.42], [-10.04, 3.48, 7.38], [-12.05, 1.69, 10.06], [-10.04, 7.85, 10.13], [-10.05, 3.6, 10.13], [-12.06, 5.45, 10.31], [-10.05, 3.58, 12.91], [-12.06, 1.14, 13.09], [-12.06, 5.46, 13.09], [-10.05, 7.33, 13.27], [-12.06, 5.45, 15.84], [-10.05, 3.01, 16.02], [-10.05, 7.33, 16.02], [-12.06, 0.57, 16.2], [-10.05, 7.33, 18.78], [-12.06, 4.88, 18.96], [-12.06, 0.57, 18.96], [-10.05, 2.44, 19.14], [-12.07, 0.52, 21.7], [-10.02, 6.71, 21.96], [-10.03, 2.38, 21.9], [-12.04, 4.24, 22.07], [-10.03, 2.26, 24.66], [-11.96, 8.42, 24.67], [-12.03, 4.13, 24.79], [-10.06, 5.95, 25.14], [-6.02, 8.45, 7.03], [-8.03, 5.97, 7.04], [-8.04, 1.56, 7.42], [-6.03, 3.48, 7.38], [-8.04, 1.69, 10.06], [-6.03, 7.85, 10.13], [-6.03, 3.6, 10.13], [-8.04, 5.45, 10.31], [-6.03, 3.58, 12.91], [-8.04, 1.14, 13.09], [-8.04, 5.46, 13.09], [-6.03, 7.33, 13.27], [-8.04, 5.45, 15.84], [-6.03, 3.01, 16.02], [-6.03, 7.33, 16.02], [-8.04, 0.57, 16.2], [-6.03, 7.33, 18.78], [-8.04, 4.88, 18.96], [-8.04, 0.57, 18.96], [-6.03, 2.44, 19.14], [-8.01, 0.54, 21.73], [-6.05, 6.75, 21.81], [-6.03, 2.46, 21.88], [-8.06, 4.28, 22.12], [-5.95, 2.53, 24.61], [-8.03, 8.61, 24.96], [-8.06, 4.22, 24.88], [-6.14, 6.26, 24.8], [-2.01, 8.45, 7.03], [-4.01, 5.97, 7.04], [-4.02, 1.56, 7.42], [-2.01, 3.48, 7.38], [-4.02, 1.69, 10.06], [-2.01, 7.85, 10.13], [-2.01, 3.6, 10.13], [-4.02, 5.45, 10.31], [-2.01, 3.58, 12.91], [-4.02, 1.14, 13.09], [-4.02, 5.46, 13.09], [-2.01, 7.33, 13.27], [-4.02, 5.45, 15.84], [-2.01, 3.01, 16.02], [-2.01, 7.33, 16.02], [-4.02, 0.57, 16.2], [-2.01, 7.33, 18.78], [-4.02, 4.88, 18.96], [-4.02, 0.57, 18.96], [-2.01, 2.44, 19.14], [-4.0, 0.6, 21.7], [-1.99, 6.78, 21.87], [-2.0, 2.48, 21.92], [-4.01, 4.36, 22.04], [-2.04, 2.64, 24.83], [-3.97, 0.16, 24.67], [-4.01, 4.59, 24.77], [-1.99, 6.39, 24.98], [-14.06, 8.45, 7.03], [-16.07, 5.97, 7.04], [-0.0, 1.56, 7.42], [-14.06, 3.48, 7.38], [-16.07, 1.69, 10.06], [-14.06, 7.85, 10.13], [-14.06, 3.6, 10.13], [-0.0, 5.45, 10.31], [-14.06, 3.58, 12.91], [-16.07, 1.14, 13.09], [-16.07, 5.46, 13.09], [-14.06, 7.33, 13.27], [-16.07, 5.45, 15.84], [-14.06, 3.01, 16.02], [-14.06, 7.33, 16.02], [-16.07, 0.57, 16.2], [-14.06, 7.33, 18.78], [-16.07, 4.88, 18.96], [-16.07, 0.57, 18.96], [-14.06, 2.44, 19.14], [-0.03, 0.57, 21.74], [-14.08, 6.72, 21.81], [-14.08, 2.41, 21.9], [-0.01, 4.31, 22.12], [-14.14, 2.37, 24.67], [-0.01, 0.06, 24.88], [-0.02, 4.47, 24.89], [-13.98, 6.08, 24.76], [-4.11, 7.46, 48.97], [-5.58, 5.31, 48.77], [-7.6, 7.46, 48.26], [-9.64, 5.3, 48.12], [-2.88, 5.3, 47.19], [-5.83, 5.3, 46.08], [-7.26, 7.46, 45.29], [-9.34, 5.3, 44.97], [-3.4, 5.3, 44.58], [-4.81, 7.46, 43.93], [-7.64, 7.47, 42.62], [-9.05, 5.32, 41.91], [-3.09, 5.31, 41.57], [-5.17, 7.45, 41.24], [-6.58, 5.3, 40.53], [-9.42, 5.31, 39.22], [-2.79, 5.32, 38.51], [-4.87, 7.46, 38.17], [-6.94, 5.29, 37.84], [-8.36, 7.46, 37.13], [-3.15, 5.31, 35.82], [-4.57, 7.48, 35.11], [-6.64, 5.31, 34.77], [-8.72, 7.45, 34.44], [-10.13, 5.3, 33.73], [-4.93, 7.47, 32.42], [-6.34, 5.32, 31.75], [-8.42, 7.52, 31.36], [-2.45, 7.36, 31.05], [-3.86, 5.19, 30.38], [-6.88, 5.31, 29.15], [-8.16, 7.59, 28.32], [-2.16, 7.18, 27.84], [-4.22, 5.02, 27.75], [-5.74, 7.16, 27.21], [-12.15, 0.99, 48.97], [-13.62, 7.46, 48.77], [-15.64, 0.99, 48.26], [-1.61, 7.46, 48.12], [-10.92, 7.46, 47.19], [-13.87, 7.46, 46.08], [-15.29, 0.99, 45.29], [-1.31, 7.46, 44.97], [-11.44, 7.46, 44.58], [-12.85, 0.98, 43.93], [-15.68, 1.0, 42.62], [-1.02, 7.48, 41.91], [-11.13, 7.46, 41.57], [-13.2, 0.97, 41.24], [-14.62, 7.46, 40.53], [-1.38, 7.47, 39.22], [-10.83, 7.48, 38.51], [-12.9, 0.99, 38.17], [-14.98, 7.45, 37.84], [-0.32, 0.98, 37.13], [-11.19, 7.47, 35.82], [-12.6, 1.01, 35.11], [-14.68, 7.46, 34.77], [-0.68, 0.97, 34.44], [-2.1, 7.46, 33.73], [-12.96, 1.0, 32.42], [-14.41, 7.43, 31.77], [-0.4, 0.92, 31.35], [-10.48, 1.1, 31.07], [-11.92, 7.57, 30.4], [-14.88, 7.44, 29.14], [-0.13, 0.88, 28.24], [-10.22, 1.2, 28.06], [-12.32, 7.77, 27.81], [-13.76, 1.31, 27.2], [-4.11, 3.15, 48.97], [-5.58, 0.99, 48.77], [-7.6, 3.15, 48.26], [-9.64, 0.99, 48.12], [-2.88, 0.99, 47.19], [-5.83, 0.99, 46.08], [-7.26, 3.15, 45.29], [-9.34, 0.99, 44.97], [-3.4, 0.99, 44.58], [-4.81, 3.14, 43.93], [-7.64, 3.15, 42.62], [-9.05, 1.01, 41.91], [-3.09, 0.99, 41.57], [-5.17, 3.13, 41.24], [-6.58, 0.98, 40.53], [-9.42, 1.0, 39.22], [-2.79, 1.01, 38.51], [-4.87, 3.15, 38.17], [-6.94, 0.97, 37.84], [-8.36, 3.14, 37.13], [-3.15, 1.0, 35.82], [-4.57, 3.17, 35.11], [-6.64, 0.99, 34.77], [-8.72, 3.13, 34.44], [-10.13, 0.98, 33.73], [-4.93, 3.15, 32.42], [-6.36, 1.03, 31.77], [-8.44, 3.21, 31.38], [-2.45, 3.04, 31.06], [-3.88, 0.89, 30.38], [-6.83, 1.04, 29.14], [-8.16, 3.29, 28.03], [-2.19, 2.86, 27.91], [-4.26, 0.69, 27.78], [-5.64, 2.86, 27.22], [-12.15, 5.31, 48.97], [-13.62, 3.15, 48.77], [-15.64, 5.3, 48.26], [-1.61, 3.15, 48.12], [-10.92, 3.15, 47.19], [-13.87, 3.15, 46.08], [-15.29, 5.31, 45.29], [-1.31, 3.15, 44.97], [-11.44, 3.14, 44.58], [-12.85, 5.3, 43.93], [-15.68, 5.31, 42.62], [-1.02, 3.17, 41.91], [-11.13, 3.15, 41.57], [-13.2, 5.29, 41.24], [-14.62, 3.14, 40.53], [-1.38, 3.15, 39.22], [-10.83, 3.17, 38.51], [-12.9, 5.31, 38.17], [-14.98, 3.13, 37.84], [-0.32, 5.3, 37.13], [-11.19, 3.15, 35.82], [-12.6, 5.32, 35.11], [-14.68, 3.15, 34.77], [-0.68, 5.29, 34.44], [-2.1, 3.14, 33.73], [-12.96, 5.31, 32.42], [-14.38, 3.13, 31.75], [-0.41, 5.24, 31.36], [-10.49, 5.4, 31.07], [-11.91, 3.26, 30.36], [-14.92, 3.12, 29.17], [-0.12, 5.13, 28.1], [-10.23, 5.61, 27.95], [-12.21, 3.41, 27.71], [-13.69, 5.58, 27.27]], "relaxed_positions_A": [[-10.04, 8.45, 7.03], [-12.05, 5.97, 7.04], [-12.06, 1.56, 7.42], [-10.04, 3.48, 7.38], [-12.05, 1.69, 10.06], [-10.04, 7.85, 10.13], [-10.05, 3.6, 10.13], [-12.06, 5.45, 10.31], [-10.05, 3.58, 12.91], [-12.06, 1.14, 13.09], [-12.06, 5.46, 13.09], [-10.05, 7.33, 13.27], [-12.06, 5.45, 15.84], [-10.05, 3.01, 16.02], [-10.05, 7.33, 16.02], [-12.06, 0.57, 16.2], [-10.05, 7.33, 18.78], [-12.06, 4.88, 18.96], [-12.06, 0.57, 18.96], [-10.05, 2.44, 19.14], [-12.07, 0.52, 21.68], [-10.02, 6.71, 21.97], [-10.03, 2.38, 21.9], [-12.04, 4.23, 22.06], [-10.02, 2.27, 24.63], [-11.97, 8.43, 24.68], [-12.03, 4.12, 24.78], [-10.07, 5.94, 25.14], [-6.02, 8.45, 7.03], [-8.03, 5.97, 7.04], [-8.04, 1.56, 7.42], [-6.03, 3.48, 7.38], [-8.04, 1.69, 10.06], [-6.03, 7.85, 10.13], [-6.03, 3.6, 10.13], [-8.04, 5.45, 10.31], [-6.03, 3.58, 12.91], [-8.04, 1.14, 13.09], [-8.04, 5.46, 13.09], [-6.03, 7.33, 13.27], [-8.04, 5.45, 15.84], [-6.03, 3.01, 16.02], [-6.03, 7.33, 16.02], [-8.04, 0.57, 16.2], [-6.03, 7.33, 18.78], [-8.04, 4.88, 18.96], [-8.04, 0.57, 18.96], [-6.03, 2.44, 19.14], [-8.0, 0.55, 21.71], [-6.04, 6.76, 21.81], [-6.02, 2.46, 21.87], [-8.06, 4.27, 22.11], [-5.94, 2.53, 24.59], [-8.03, 8.61, 24.98], [-8.06, 4.22, 24.88], [-6.14, 6.25, 24.78], [-2.01, 8.45, 7.03], [-4.01, 5.97, 7.04], [-4.02, 1.56, 7.42], [-2.01, 3.48, 7.38], [-4.02, 1.69, 10.06], [-2.01, 7.85, 10.13], [-2.01, 3.6, 10.13], [-4.02, 5.45, 10.31], [-2.01, 3.58, 12.91], [-4.02, 1.14, 13.09], [-4.02, 5.46, 13.09], [-2.01, 7.33, 13.27], [-4.02, 5.45, 15.84], [-2.01, 3.01, 16.02], [-2.01, 7.33, 16.02], [-4.02, 0.57, 16.2], [-2.01, 7.33, 18.78], [-4.02, 4.88, 18.96], [-4.02, 0.57, 18.96], [-2.01, 2.44, 19.14], [-4.0, 0.6, 21.69], [-1.99, 6.78, 21.87], [-2.0, 2.48, 21.93], [-4.0, 4.36, 22.04], [-2.04, 2.64, 24.8], [-3.97, 0.15, 24.67], [-4.0, 4.6, 24.77], [-1.98, 6.38, 24.97], [-14.06, 8.45, 7.03], [-16.07, 5.97, 7.04], [0.0, 1.56, 7.42], [-14.06, 3.48, 7.38], [-16.07, 1.69, 10.06], [-14.06, 7.85, 10.13], [-14.06, 3.6, 10.13], [-0.0, 5.45, 10.31], [-14.06, 3.58, 12.91], [-16.07, 1.14, 13.09], [-16.07, 5.46, 13.09], [-14.06, 7.33, 13.27], [-16.07, 5.45, 15.84], [-14.06, 3.01, 16.02], [-14.06, 7.33, 16.02], [-16.07, 0.57, 16.2], [-14.06, 7.33, 18.78], [-16.07, 4.88, 18.96], [-16.07, 0.57, 18.96], [-14.06, 2.44, 19.14], [-0.03, 0.57, 21.72], [-14.08, 6.72, 21.81], [-14.08, 2.41, 21.9], [-0.0, 4.31, 22.11], [-14.15, 2.37, 24.64], [-0.01, 0.06, 24.9], [-0.02, 4.47, 24.89], [-13.97, 6.07, 24.74], [-4.11, 7.46, 49.0], [-5.58, 5.31, 48.8], [-7.6, 7.46, 48.29], [-9.64, 5.3, 48.16], [-2.88, 5.3, 47.22], [-5.83, 5.3, 46.11], [-7.25, 7.46, 45.32], [-9.34, 5.3, 45.0], [-3.39, 5.3, 44.61], [-4.8, 7.45, 43.96], [-7.64, 7.47, 42.65], [-9.05, 5.32, 41.94], [-3.09, 5.3, 41.6], [-5.16, 7.44, 41.27], [-6.58, 5.3, 40.56], [-9.41, 5.31, 39.25], [-2.79, 5.32, 38.54], [-4.86, 7.46, 38.2], [-6.94, 5.29, 37.87], [-8.35, 7.45, 37.16], [-3.15, 5.31, 35.85], [-4.56, 7.48, 35.14], [-6.64, 5.3, 34.8], [-8.71, 7.44, 34.47], [-10.13, 5.3, 33.76], [-4.92, 7.47, 32.45], [-6.34, 5.32, 31.75], [-8.42, 7.52, 31.4], [-2.45, 7.36, 31.06], [-3.87, 5.19, 30.39], [-6.89, 5.31, 29.14], [-8.15, 7.59, 28.31], [-2.17, 7.18, 27.88], [-4.23, 5.02, 27.75], [-5.74, 7.17, 27.2], [-12.14, 0.99, 49.0], [-13.61, 7.46, 48.8], [-15.63, 0.99, 48.29], [-1.6, 7.46, 48.16], [-10.92, 7.46, 47.22], [-13.87, 7.46, 46.11], [-15.29, 0.99, 45.32], [-1.3, 7.46, 45.0], [-11.43, 7.46, 44.61], [-12.84, 0.98, 43.96], [-15.67, 0.99, 42.65], [-1.01, 7.48, 41.94], [-11.12, 7.46, 41.6], [-13.2, 0.97, 41.27], [-14.62, 7.45, 40.56], [-1.37, 7.47, 39.25], [-10.82, 7.48, 38.54], [-12.9, 0.99, 38.2], [-14.97, 7.44, 37.87], [-0.32, 0.98, 37.16], [-11.19, 7.47, 35.85], [-12.6, 1.01, 35.14], [-14.67, 7.46, 34.8], [-0.67, 0.97, 34.47], [-2.09, 7.45, 33.76], [-12.96, 0.99, 32.45], [-14.41, 7.43, 31.78], [-0.4, 0.93, 31.39], [-10.48, 1.1, 31.09], [-11.93, 7.57, 30.42], [-14.89, 7.43, 29.15], [-0.12, 0.88, 28.23], [-10.22, 1.19, 28.11], [-12.31, 7.75, 27.81], [-13.76, 1.29, 27.21], [-4.11, 3.15, 49.0], [-5.58, 0.99, 48.8], [-7.6, 3.15, 48.29], [-9.64, 0.99, 48.16], [-2.88, 0.99, 47.22], [-5.83, 0.99, 46.11], [-7.25, 3.15, 45.32], [-9.34, 0.99, 45.0], [-3.39, 0.98, 44.61], [-4.8, 3.14, 43.96], [-7.64, 3.15, 42.65], [-9.05, 1.01, 41.94], [-3.09, 0.99, 41.6], [-5.16, 3.13, 41.27], [-6.58, 0.98, 40.56], [-9.41, 0.99, 39.25], [-2.79, 1.01, 38.54], [-4.86, 3.15, 38.2], [-6.94, 0.97, 37.87], [-8.35, 3.14, 37.16], [-3.15, 0.99, 35.85], [-4.56, 3.16, 35.14], [-6.64, 0.99, 34.8], [-8.71, 3.13, 34.47], [-10.13, 0.98, 33.76], [-4.92, 3.15, 32.45], [-6.36, 1.03, 31.78], [-8.44, 3.21, 31.43], [-2.45, 3.05, 31.07], [-3.89, 0.88, 30.39], [-6.83, 1.05, 29.16], [-8.16, 3.28, 28.01], [-2.19, 2.87, 27.95], [-4.26, 0.7, 27.77], [-5.66, 2.86, 27.21], [-12.14, 5.31, 49.0], [-13.61, 3.15, 48.8], [-15.63, 5.3, 48.29], [-1.6, 3.14, 48.16], [-10.92, 3.15, 47.22], [-13.87, 3.14, 46.11], [-15.29, 5.3, 45.32], [-1.3, 3.15, 45.0], [-11.43, 3.14, 44.61], [-12.84, 5.3, 43.96], [-15.67, 5.31, 42.65], [-1.01, 3.16, 41.94], [-11.12, 3.15, 41.6], [-13.2, 5.29, 41.27], [-14.62, 3.14, 40.56], [-1.37, 3.15, 39.25], [-10.82, 3.16, 38.54], [-12.9, 5.3, 38.2], [-14.97, 3.13, 37.87], [-0.32, 5.3, 37.16], [-11.19, 3.15, 35.85], [-12.6, 5.32, 35.14], [-14.67, 3.15, 34.8], [-0.67, 5.29, 34.47], [-2.09, 3.14, 33.76], [-12.96, 5.31, 32.45], [-14.38, 3.13, 31.76], [-0.41, 5.24, 31.4], [-10.49, 5.4, 31.08], [-11.93, 3.27, 30.38], [-14.92, 3.11, 29.17], [-0.12, 5.13, 28.09], [-10.22, 5.59, 27.98], [-12.22, 3.39, 27.71], [-13.7, 5.58, 27.26]], "largest_force_eV_per_A": 0.064}, "run_times": ["structure search with the learned potential PET-MAD and D3 (252 atoms): 333 s on 16 vCPUs (AMD EPYC).", "r²SCAN+rVV10 potentials and edges of a bulk crystal in our DFT code, 2 runs (4 to 5 atoms): 4 to 7 s each on 16 vCPUs (AMD EPYC).", "HSE06 band edges of a bulk crystal in our DFT code (4 atoms): 57 s on 16 vCPUs (AMD EPYC).", "HSE06 band edges of a bulk crystal in our DFT code (5 atoms): 9 s on 16 vCPUs (AMD EPYC).", "r²SCAN+rVV10 relaxation of a slab in our DFT code, 3 runs (112 to 252 atoms): 94 to 2,223 s each on 16 vCPUs (AMD EPYC, Intel Xeon).", "r²SCAN+rVV10 single point of a slab in our DFT code (252 atoms): 543 s on 60 vCPUs (Intel Xeon).", "r²SCAN+rVV10 single point of a slab in our DFT code, 2 runs (112 to 140 atoms): 121 to 411 s each on 16 vCPUs (AMD EPYC, Intel Xeon)."]}